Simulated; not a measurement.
{"property": "local vibrational modes of a defect", "host": "4H-SiC", "formula": "SiC", "defect": "Si on a site of C paired with Si on a site of C", "symbol": "Si_C–Si_C", "charge": "0", "space_group_of_the_host": "P6_3mc", "series": ["Local modes of Si on a site of C paired with another defect, in 4H-SiC", "Local modes of Si_C–Si_C in 4H-SiC, by charge", "Local modes of Si_C–Si_C(0) across hosts"], "method": "Every value is calculated by DFT, and not measured, in the plane-wave PAW program VASP 6.6.1, and is in the meta-GGA r²SCAN unless it's under another method's name. The cell has 96 sites, on the lattice of r²SCAN in our DFT code, with one mean-value k-point, a cutoff of 500 eV and the PAW files C_GW_new and Si. Each run began with a rough one in PBEsol. The form and spin that it starts from were the lowest at this charge in HSE06, in a search of many sites, shapes and spins in our DFT code, on an earlier build, in which this charge is stable for some Fermi levels. That leaves out states whose carrier spreads into the host's bands. Such a search misses a lower form in about 4% of cases. r²SCAN relaxed that start, and moved the light atom (Si#1) by ±0.02 Å along three axes. The other force constants began as the perfect supercell's in r²SCAN, with guessed springs for new bonds. Those that a local mode needs were then calculated, by further moves along it, until at least 95% of it lay along calculated moves. That analysis is by our own code. To compare methods, the screened hybrid HSE06 and the GGAs PBEsol and RPBE were each set to relax the defect in that cell, and to move it there along the highest of those modes, up to three (only the highest of a degenerate set), allowing for a small change in their shape. All keep that one lattice. Each method's own would change its values. There is no dispersion term, spin–orbit coupling, temperature or zero-point expansion of the lattice.", "lab_check": "For modes of heavier atoms, r²SCAN passed a check against 45 measured lines in semiconductors, with none in an oxide. It found no mode for one. Its harmonic values of the rest were 2.0% off on average and 9% at worst, and its changes between defects in one host were 8% off, with the right sign in 269 of the 270 that were over 3%. HSE06 was about 2% off, and PBEsol and RPBE 3 to 4% too low. Over both H and heavier atoms, 45 isotope shifts were 4.6% off. Most of the measured lines were read in abstracts, reviews and tables, and no mode in a gap of the host's bands was among them.", "known_error": "In 95 defects in oxides, nitrides and other crystals with wide gaps, a cell of about twice this size changed local modes by 0.5% on average and 2.6% at most, but for one that relaxed otherwise. A 2×2×2 k-mesh changed those of about 120 defects by 0.2% on average and 3% at most. Harder PAW files at 950 eV changed 115 defects' modes by 0.5% on average and 7% at most. Moving every atom changed three defects' by at most 0.2%. A mode near a band's edge can count as local in one cell and not in another, and one can be missed if it's weakly localised, above all in a gap, or if it lies mostly on a displaced neighbour. Under 1,000 cm⁻¹ HSE06's values, which come from its forces, are now and then rough. ", "definitions": "A local mode here lies outside the perfect crystal's phonon bands (over 1% above their top, or in a gap and 2.5% clear of them), and has at least 30% of its kinetic energy on the light atoms and their neighbours. The defect's other atoms may have modes of their own, which are given apart, and only where they were calculated and lie over 2% above the bands. The point group is that of the atoms within about 3 Å of the defect, to 0.05 Å. Modes that it makes degenerate are given as one, at their mean, since the cell's shape and its k-points can split them, and can lower the point group too. Wavenumbers are harmonic unless they're called anharmonic, and are for each element's commonest isotope. Whether a mode shows in infrared absorption or Raman scattering isn't calculated. A light atom's force constants and own wavenumbers are with every other atom held, along its three principal axes, and aren't lines of a spectrum. Its quartiles are those of the wavenumbers among which its kinetic energy along that axis is shared once all atoms move. Inside the host's bands these are rough, since they rest mostly on the perfect crystal's force constants, and are no sharp lines. A small v is a vacancy.", "structure_in_r²SCAN": {"shape": "One Si lies on a 4-fold site of C, with 4 Si at 2.14 to 2.15 Å. One Si lies on a 4-fold site of C, with 4 Si at 2.14 to 2.15 Å. Those two atoms are 3.06 Å apart.", "point_group": "Cs", "atoms_Å": {"Si#1": "0.000 0.000 0.000", "Si#2": "-1.748 1.013 0.717", "Si#3": "1.747 1.014 0.717", "Si#4": "-0.001 -2.037 0.691", "Si#5": "0.001 0.361 -2.122", "Si#6": "0.000 -1.747 -2.517", "Si#7": "-0.001 -1.786 -4.665", "Si#8": "-1.746 -2.771 -1.793", "Si#9": "1.746 -2.770 -1.793"}, "largest_force_left_eV/Å": 0.007}, "electrons_in_r²SCAN": {"net_spin_μB": 0, "least_gap_within_one_spin_at_the_k_point_eV": 2.19, "energies_of_other_net_spins_above_it_unrelaxed_eV": {"2 μB": 2.21}}, "top_of_the_host's_phonon_bands_in_r²SCAN": "956 cm⁻¹, from the force constants of a perfect cell of 160 sites. Those lack the long-range field of the longest longitudinal optical waves, which may lie higher, or in a gap. Without that field a gap among the optical bands can also close, and a mode in it then isn't listed.", "local_modes": [{"r²SCAN_wavenumber_cm⁻¹": 690, "degeneracy": 1, "lies": "in the gap between the host's phonon bands, from 627 to 740 cm⁻¹", "shares_of_its_kinetic_energy": {"Si#1": 0.33, "Si#4": 0.21, "Si#6": 0.14, "Si#5": 0.06, "Si#7": 0.04, "Si#9": 0.03, "Si#8": 0.03}, "moves_for_a_longest_of_1": {"Si#1": "0.01 0.87 -0.49", "Si#2": "0.12 -0.10 -0.03", "Si#3": "-0.13 -0.10 -0.03", "Si#4": "0.00 -0.76 0.23", "Si#5": "0.00 -0.25 0.34", "Si#6": "-0.01 0.44 -0.47", "Si#7": "0.00 -0.04 0.34", "Si#8": "-0.21 -0.12 0.17", "Si#9": "0.22 -0.13 0.18"}, "changes_of_bonds_with_those_moves": {"Si#1–Si#3": -0.43, "Si#1–Si#2": -0.38, "Si#1–Si#4": 1.78, "Si#1–Si#5": -1.01}, "direction_of_Si#1's_move": "60° from the c axis", "isotopes_in_r²SCAN": [{"change": "³⁰Si in place of ²⁸Si at Si#1", "wavenumber_cm⁻¹": 686, "shift_cm⁻¹": -4.0}], "by_method_cm⁻¹": {"r²SCAN": 690, "HSE06": 690, "PBEsol": 669, "RPBE": 677}, "methods'_range_as_%_of_their_mean": 3.1}, {"r²SCAN_wavenumber_cm⁻¹": 682, "degeneracy": 1, "lies": "in the gap between the host's phonon bands, from 627 to 740 cm⁻¹", "motion": "It mainly stretches Si#4–Si#1.", "shares_of_its_kinetic_energy": {"Si#6": 0.35, "Si#1": 0.14, "Si#5": 0.11, "Si#9": 0.09, "Si#4": 0.08, "Si#8": 0.07, "Si#7": 0.05}, "moves_for_a_longest_of_1": {"Si#1": "-0.01 0.53 -0.36", "Si#2": "0.07 -0.08 -0.04", "Si#3": "-0.06 -0.08 -0.04", "Si#4": "0.00 -0.44 0.15", "Si#5": "0.00 0.39 0.39", "Si#6": "0.03 -0.85 0.53", "Si#7": "-0.01 0.01 -0.39", "Si#8": "0.35 0.24 -0.14", "Si#9": "-0.39 0.27 -0.16"}, "changes_of_bonds_with_those_moves": {"Si#1–Si#3": -0.22, "Si#1–Si#2": -0.25, "Si#1–Si#4": 1.08, "Si#1–Si#5": -0.76}, "isotopes_in_r²SCAN": [{"change": "³⁰Si in place of ²⁸Si at Si#1", "wavenumber_cm⁻¹": 675, "shift_cm⁻¹": -6.8}, {"change": "³⁰Si in place of ²⁸Si at Si#6", "wavenumber_cm⁻¹": 672, "shift_cm⁻¹": -9.7}], "by_method_cm⁻¹": {"r²SCAN": 682, "HSE06": 681, "PBEsol": 659, "RPBE": 668}, "methods'_range_as_%_of_their_mean": 3.4}, {"r²SCAN_wavenumber_cm⁻¹": 675, "degeneracy": 1, "lies": "in the gap between the host's phonon bands, from 627 to 740 cm⁻¹", "shares_of_its_kinetic_energy": {"Si#1": 0.43, "Si#3": 0.22, "Si#2": 0.19}, "moves_for_a_longest_of_1": {"Si#1": "-1.00 -0.02 -0.05", "Si#2": "0.55 -0.28 -0.22", "Si#3": "0.59 0.31 0.24", "Si#5": "0.04 0.00 0.03", "Si#6": "-0.21 0.00 -0.01", "Si#8": "0.11 0.08 -0.04", "Si#9": "0.12 -0.08 0.04"}, "changes_of_bonds_with_those_moves": {"Si#1–Si#3": 1.55, "Si#1–Si#2": -1.44}, "direction_of_Si#1's_move": "87° from the c axis", "isotopes_in_r²SCAN": [{"change": "³⁰Si in place of ²⁸Si at Si#1", "wavenumber_cm⁻¹": 665, "shift_cm⁻¹": -10.7}], "by_method_cm⁻¹": {"r²SCAN": 675, "HSE06": 675, "PBEsol": 650, "RPBE": 659}, "methods'_range_as_%_of_their_mean": 3.8}, {"r²SCAN_wavenumber_cm⁻¹": 657, "degeneracy": 1, "lies": "in the gap between the host's phonon bands, from 627 to 740 cm⁻¹", "shares_of_its_kinetic_energy": {"Si#1": 0.21, "Si#6": 0.14, "Si#5": 0.13, "Si#2": 0.09, "Si#7": 0.09, "Si#3": 0.07}, "moves_for_a_longest_of_1": {"Si#1": "-0.07 0.47 0.88", "Si#2": "0.51 -0.34 -0.21", "Si#3": "-0.44 -0.29 -0.18", "Si#4": "0.00 -0.07 0.06", "Si#5": "0.00 0.62 -0.50", "Si#6": "0.06 -0.51 -0.65", "Si#7": "0.00 -0.01 0.65", "Si#9": "-0.07 0.02 -0.03"}, "changes_of_bonds_with_those_moves": {"Si#1–Si#3": -1.01, "Si#1–Si#2": -1.22, "Si#1–Si#4": 0.25, "Si#1–Si#5": 1.39}, "direction_of_Si#1's_move": "28° from the c axis", "isotopes_in_r²SCAN": [{"change": "³⁰Si in place of ²⁸Si at Si#1", "wavenumber_cm⁻¹": 654, "shift_cm⁻¹": -2.5}]}, {"r²SCAN_wavenumber_cm⁻¹": 650, "degeneracy": 1, "lies": "in the gap between the host's phonon bands, from 627 to 740 cm⁻¹", "shares_of_its_kinetic_energy": {"Si#6": 0.24, "Si#7": 0.16, "Si#5": 0.15, "Si#1": 0.15, "Si#2": 0.07, "Si#3": 0.06}, "moves_for_a_longest_of_1": {"Si#1": "0.04 -0.47 -0.64", "Si#2": "-0.43 0.26 0.22", "Si#3": "0.39 0.23 0.21", "Si#4": "0.00 0.15 0.01", "Si#5": "-0.01 0.56 0.57", "Si#6": "0.05 -0.64 -0.76", "Si#7": "-0.01 -0.02 0.82", "Si#8": "-0.03 0.06 -0.02", "Si#9": "-0.04 0.10 -0.05"}, "changes_of_bonds_with_those_moves": {"Si#1–Si#3": 0.89, "Si#1–Si#2": 1.02, "Si#1–Si#4": -0.37, "Si#1–Si#5": -1.02}, "isotopes_in_r²SCAN": [{"change": "³⁰Si in place of ²⁸Si at Si#1", "wavenumber_cm⁻¹": 645, "shift_cm⁻¹": -5.2}]}], "light_atoms_in_r²SCAN": [{"atom": "Si#1", "neighbours_Å": {"Si#3": 2.144, "Si#2": 2.144, "Si#4": 2.151, "Si#5": 2.153}, "principal_axes": [{"axis": "0.00 -0.79 0.61", "force_constant_eV/Å²": 29.9, "own_wavenumber_cm⁻¹": 539, "quartiles_cm⁻¹": [230, 660, 690]}, {"axis": "1.00 0.02 0.02", "force_constant_eV/Å²": 27.8, "own_wavenumber_cm⁻¹": 519, "quartiles_cm⁻¹": [240, 520, 680]}, {"axis": "-0.02 0.61 0.79", "force_constant_eV/Å²": 24.2, "own_wavenumber_cm⁻¹": 485, "quartiles_cm⁻¹": [200, 430, 650]}]}], "bonds_by_method_Å": {"mean from Si#1 to Si#3, Si#2, Si#4 and Si#5": {"r²SCAN": 2.148, "HSE06": 2.151, "PBEsol": 2.158, "RPBE": 2.155}}, "host_crystal": {"primitive_cell_Å": ["3.0779 0.0000 0.0000", "-1.5390 2.6655 0.0000", "0.0000 0.0000 10.0772"], "supercell_matrices": {"96 sites": [[4, 2, 0], [-2, 2, 0], [1, 2, 1]]}}, "run_times": ["r²SCAN relaxation, force constants and local modes, in VASP, in the small cell (96 atoms): 2,391 s on 16 vCPUs (AMD EPYC).", "HSE06 relaxation and displacements, in VASP, in the small cell (96 atoms): 2,185 s on 32 vCPUs (AMD EPYC).", "PBEsol relaxation and displacements, in VASP, in the small cell (96 atoms): 223 s on 16 vCPUs (AMD EPYC).", "RPBE relaxation and displacements, in VASP, in the small cell (96 atoms): 320 s on 16 vCPUs (AMD EPYC).", "r²SCAN single point at another spin, in VASP, in the small cell (96 atoms): 132 s on 16 vCPUs (AMD EPYC)."]}